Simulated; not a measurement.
{"series": "Core-level shifts of the host's atoms around a guest on a site of N next to Zn on a site of Ga in wurtzite GaN", "what_changes": "the guest and the charge, and with them at times the shape or the kind of site", "about": "These values are gathered from the members' own records, and the series may have further members that aren't given here. A pair of members is compared in the methods that have both. The methods disagree on it if two put it in opposite orders, each by more than any stated margin, and it's otherwise too close to tell if one is within that margin. Signs are counted likewise. A percentage is null where the mean size is within the margin. Agreement between methods doesn't show that they're right.", "quantities": [{"quantity": "the Ga 2p shift of the defect's own Ga, or else of the one whose bonds it changes most, or if our count of bonds finds none, of the one within 5.5 Å that has the largest initial-state shift, against its own site in the perfect crystal (or, if it's on none, the mean of the sites), in eV", "methods_and_checks": ["Each is a ΔSCF shift in VASP, with a whole core hole, on r²SCAN's structure in a cell of 156 sites, and is positive for a higher binding energy. A small v is a vacancy. This method missed its lab check: r²SCAN's shifts of hosts' atoms were a mean 56% off those measured for the same bonds at surfaces, at interfaces and in films, mostly too large at charged defects and too small at neutral ones, and its shifts of guests were 89% off. That of Si–H in silicon had the wrong sign, and no metal's line was checked."], "members": [{"member": "As_N–Zn_Ga(+1)", "note": "The Ga is on or near a site of its own, 2.3 Å from the nearest part of the defect, and has 3 N at 1.91 to 1.94 Å and 1 As at 2.30 Å. In the search for starts, another spin was too close to this closed shell to tell which is lower. With the hole the lowest empty level lies only 0.18 eV in PBEsol above the highest filled one, at this k-point, and the far atoms feel only part of the charge that they do of a hole in the perfect crystal (70% in PBEsol). So some charge may have fallen towards that hole, or another final state may lie close by, and this shift is less sure.", "r²SCAN": 0.36, "HSE06": 0.48, "PBEsol": 0.35}, {"member": "As_N–Zn_Ga(-1)", "note": "The Ga is on or near a site of its own, 2.2 Å from the nearest part of the defect, and has 3 N at 1.94 to 1.95 Å and 1 As at 2.24 Å.", "r²SCAN": -0.59, "HSE06": -0.6, "PBEsol": -0.56}, {"member": "O_N–Zn_Ga(0)", "note": "The Ga is on or near a site of its own, 2.0 Å from the nearest part of the defect, and has 3 N at 1.92 to 1.93 Å and 1 O at 1.96 Å.", "r²SCAN": 0.45, "HSE06": 0.47, "PBEsol": 0.42}, {"member": "S_N–Zn_Ga(0)", "note": "The Ga is on or near a site of its own, 2.2 Å from the nearest part of the defect, and has 3 N at 1.92 Å and 1 S at 2.23 Å. Another Ga's initial-state shift in r²SCAN is the other way, -0.18 eV against this one's +0.45.", "r²SCAN": 0.32, "HSE06": 0.33, "PBEsol": 0.3}], "agreement": {"margin": 0.1, "all methods": {"on_each_member's_sign": {"agree": 4, "disagree": 0}, "on_each_pair's_order": {"agree": 4, "disagree": 0, "too_close_to_tell": 2}}, "HSE06 against r²SCAN": {"on_each_member's_sign": {"agree": 4, "disagree": 0}, "on_each_pair's_order": {"agree": 4, "disagree": 0, "too_close_to_tell": 2}, "mean_difference": 0.035, "mean_absolute_difference_as_percent_of_the_mean_size": 9.3, "mean_absolute_difference_in_changes_between_members_as_percent_of_their_mean_size": 12.7}, "PBEsol against r²SCAN": {"on_each_member's_sign": {"agree": 4, "disagree": 0}, "on_each_pair's_order": {"agree": 4, "disagree": 0, "too_close_to_tell": 2}, "mean_difference": -0.0075, "mean_absolute_difference_as_percent_of_the_mean_size": 5.2, "mean_absolute_difference_in_changes_between_members_as_percent_of_their_mean_size": 6.0}}}, {"quantity": "the N 1s shift of any N that is bonded to H, or else of the defect's own N, or else of the one whose bonds it changes most, or if our count of bonds finds none, of the one within 5.5 Å that has the largest initial-state shift, against its own site in the perfect crystal (or, if it's on none, the mean of the sites), in eV", "methods_and_checks": ["Each is a ΔSCF shift in VASP, with a whole core hole, on r²SCAN's structure in a cell of 156 sites, and is positive for a higher binding energy. A small v is a vacancy. This method missed its lab check: r²SCAN's shifts of hosts' atoms were a mean 56% off those measured for the same bonds at surfaces, at interfaces and in films, mostly too large at charged defects and too small at neutral ones, and its shifts of guests were 89% off. That of Si–H in silicon had the wrong sign, and no metal's line was checked."], "members": [{"member": "F_N–Zn_Ga(+1)", "note": "The N is on or near a site of its own, 1.9 Å from the nearest part of the defect, and has 3 Ga at 1.91 to 1.93 Å and 1 Zn at 1.95 Å.", "r²SCAN": 0.05, "HSE06": 0.03, "PBEsol": 0.07}, {"member": "F_N–Zn_Ga(-1)", "note": "The N is on or near a site of its own, 2.0 Å from the nearest part of the defect, and has 3 Ga at 1.89 to 1.92 Å and 1 Zn at 1.99 Å.", "r²SCAN": -0.91, "HSE06": -0.94, "PBEsol": -0.86}], "agreement": {"margin": 0.1, "all methods": {"on_each_member's_sign": {"agree": 1, "disagree": 0, "too_close_to_tell": 1}, "on_each_pair's_order": {"agree": 1, "disagree": 0}}, "HSE06 against r²SCAN": {"on_each_member's_sign": {"agree": 1, "disagree": 0, "too_close_to_tell": 1}, "on_each_pair's_order": {"agree": 1, "disagree": 0}, "mean_difference": -0.025, "mean_absolute_difference_as_percent_of_the_mean_size": 5.2, "mean_absolute_difference_in_changes_between_members_as_percent_of_their_mean_size": 1.0}, "PBEsol against r²SCAN": {"on_each_member's_sign": {"agree": 1, "disagree": 0, "too_close_to_tell": 1}, "on_each_pair's_order": {"agree": 1, "disagree": 0}, "mean_difference": 0.035, "mean_absolute_difference_as_percent_of_the_mean_size": 7.3, "mean_absolute_difference_in_changes_between_members_as_percent_of_their_mean_size": 3.1}}}]}